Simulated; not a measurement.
{"series": "Reactions of Ru(CH2CHCH2)2(cod) in the gas: abstraction at C–H", "what_changes": "the other molecule", "about": "These values are gathered from the members' own records, and the series may have further members that aren't given here. A pair of members is compared in the methods that have both. The methods disagree on it if two put it in opposite orders, each by more than any stated margin, and it's otherwise too close to tell if one is within that margin. Signs are counted likewise. A percentage is null where the mean size is within the margin. Agreement between methods doesn't show that they're right.", "quantities": [{"quantity": "the reaction's enthalpy at 298 K, in kJ/mol", "methods_and_checks": ["Single points in def2-TZVPD in PySCF, on ωB97X-D3(BJ) structures (or in a few cases ωB97X-V's) that the learned potential OrbMol-v2 proposed, with harmonic thermal terms. Each is one reaction of free molecules in the gas, which was listed by rule, and the pair may react faster in another way. Against measurements on small molecules, ωB97M-V missed three of our five marks. Its reaction enthalpies are off by 7 kJ/mol on average (8%) in 27 cases with no transition metal, which passed, and by 20 (24%) in 14 with one, which missed. Its 16 rates of abstraction are off threefold on average, which passed. Its 12 other rates are off twentyfold, and their changes between like cases by 106%, which missed. The worst are its only two of transition metals: Ti(NMe2)4 with NH3 is ten million times too slow, for no known reason, and Fe(CO)4 with H2, which changes spin, 20,000 times too fast. Its 20 activation energies are off by 7 kJ/mol (42%), which missed. In that order CCSD(T), which lacks that Ti case, is off by 6%, 16%, elevenfold, eightfold and 21%. Four more cases have no calculated rate. Nearly all the rates are of silanes and germanes, and none is of Mo, W, Ru, Rh or Ir, nor of an exchange between centres, a silylation, an addition to an oxo or a transfer of O."], "members": [{"member": "Ru(CH2CHCH2)2(cod) + CH3 → Ru(cyclo[CH2CH2CHCHCH2CHCHCH])(CH2CHCH2)2 + CH4 (cod is 1,5-cyclooctadiene, C8H12)", "ωB97M-V": -31.3, "PW6B95-D3(BJ)": -46.2, "PBE0-D3(BJ)": -39.0, "r²SCAN-D4": -39.6}, {"member": "Ru(CH2CHCH2)2(cod) + H → Ru(cyclo[CH2CH2CHCHCH2CHCHCH])(CH2CHCH2)2 + H2 (cod is 1,5-cyclooctadiene, C8H12)", "ωB97M-V": -23.7, "PW6B95-D3(BJ)": -38.0, "PBE0-D3(BJ)": -27.9, "r²SCAN-D4": -48.4}, {"member": "Ru(CH2CHCH2)2(cod) + OH → Ru(cyclo[CH2CH2CHCHCH2CHCHCH])(CH2CHCH2)2 + H2O (cod is 1,5-cyclooctadiene, C8H12)", "note": "Its own record has doubts.", "ωB97M-V": -82.2, "PW6B95-D3(BJ)": -93.4, "PBE0-D3(BJ)": -90.8, "r²SCAN-D4": -98.0}], "agreement": {"margin": 4.0, "all methods": {"on_each_member's_sign": {"agree": 3, "disagree": 0}, "on_each_pair's_order": {"agree": 2, "disagree": 1}}, "PW6B95-D3(BJ) against ωB97M-V": {"on_each_member's_sign": {"agree": 3, "disagree": 0}, "on_each_pair's_order": {"agree": 3, "disagree": 0}, "mean_difference": -13.5, "mean_absolute_difference_as_percent_of_the_mean_size": 29.4, "mean_absolute_difference_in_changes_between_members_as_percent_of_their_mean_size": 6.3}, "PBE0-D3(BJ) against ωB97M-V": {"on_each_member's_sign": {"agree": 3, "disagree": 0}, "on_each_pair's_order": {"agree": 3, "disagree": 0}, "mean_difference": -6.83, "mean_absolute_difference_as_percent_of_the_mean_size": 14.9, "mean_absolute_difference_in_changes_between_members_as_percent_of_their_mean_size": 7.5}, "r²SCAN-D4 against ωB97M-V": {"on_each_member's_sign": {"agree": 3, "disagree": 0}, "on_each_pair's_order": {"agree": 2, "disagree": 1}, "mean_difference": -16.3, "mean_absolute_difference_as_percent_of_the_mean_size": 35.6, "mean_absolute_difference_in_changes_between_members_as_percent_of_their_mean_size": 28.0}}}, {"quantity": "the enthalpy of the fastest path's highest saddle over the free reactants at 298 K, in kJ/mol", "methods_and_checks": ["Single points in def2-TZVPD in PySCF, on ωB97X-D3(BJ) structures (or in a few cases ωB97X-V's) that the learned potential OrbMol-v2 proposed, with harmonic thermal terms. Each is one reaction of free molecules in the gas, which was listed by rule, and the pair may react faster in another way. Against measurements on small molecules, ωB97M-V missed three of our five marks. Its reaction enthalpies are off by 7 kJ/mol on average (8%) in 27 cases with no transition metal, which passed, and by 20 (24%) in 14 with one, which missed. Its 16 rates of abstraction are off threefold on average, which passed. Its 12 other rates are off twentyfold, and their changes between like cases by 106%, which missed. The worst are its only two of transition metals: Ti(NMe2)4 with NH3 is ten million times too slow, for no known reason, and Fe(CO)4 with H2, which changes spin, 20,000 times too fast. Its 20 activation energies are off by 7 kJ/mol (42%), which missed. In that order CCSD(T), which lacks that Ti case, is off by 6%, 16%, elevenfold, eightfold and 21%. Four more cases have no calculated rate. Nearly all the rates are of silanes and germanes, and none is of Mo, W, Ru, Rh or Ir, nor of an exchange between centres, a silylation, an addition to an oxo or a transfer of O."], "members": [{"member": "Ru(CH2CHCH2)2(cod) + CH3 → Ru(cyclo[CH2CH2CHCHCH2CHCHCH])(CH2CHCH2)2 + CH4 (cod is 1,5-cyclooctadiene, C8H12)", "ωB97M-V": 34.8, "PW6B95-D3(BJ)": 23.1, "PBE0-D3(BJ)": 18.6, "r²SCAN-D4": 16.6}, {"member": "Ru(CH2CHCH2)2(cod) + H → Ru(cyclo[CH2CH2CHCHCH2CHCHCH])(CH2CHCH2)2 + H2 (cod is 1,5-cyclooctadiene, C8H12)", "ωB97M-V": 15.3, "PW6B95-D3(BJ)": 4.3, "PBE0-D3(BJ)": 0.4, "r²SCAN-D4": -17.2}, {"member": "Ru(CH2CHCH2)2(cod) + OH → Ru(cyclo[CH2CH2CHCHCH2CHCHCH])(CH2CHCH2)2 + H2O (cod is 1,5-cyclooctadiene, C8H12)", "note": "Its own record has doubts.", "ωB97M-V": -6.1, "PW6B95-D3(BJ)": -17.9, "PBE0-D3(BJ)": -19.5, "r²SCAN-D4": -33.5}], "agreement": {"margin": 4.0, "all methods": {"on_each_member's_sign": {"agree": 2, "disagree": 1}, "on_each_pair's_order": {"agree": 3, "disagree": 0}}, "PW6B95-D3(BJ) against ωB97M-V": {"on_each_member's_sign": {"agree": 3, "disagree": 0}, "on_each_pair's_order": {"agree": 3, "disagree": 0}, "mean_difference": -11.5, "mean_absolute_difference_as_percent_of_the_mean_size": 61.4, "mean_absolute_difference_in_changes_between_members_as_percent_of_their_mean_size": 2.0}, "PBE0-D3(BJ) against ωB97M-V": {"on_each_member's_sign": {"agree": 2, "disagree": 0, "too_close_to_tell": 1}, "on_each_pair's_order": {"agree": 3, "disagree": 0}, "mean_difference": -14.8, "mean_absolute_difference_as_percent_of_the_mean_size": 79.2, "mean_absolute_difference_in_changes_between_members_as_percent_of_their_mean_size": 6.8}, "r²SCAN-D4 against ωB97M-V": {"on_each_member's_sign": {"agree": 2, "disagree": 1}, "on_each_pair's_order": {"agree": 3, "disagree": 0}, "mean_difference": -26.0, "mean_absolute_difference_as_percent_of_the_mean_size": 139.0, "mean_absolute_difference_in_changes_between_members_as_percent_of_their_mean_size": 35.0}}}]}